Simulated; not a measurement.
{"formula": "NaLu(CO3)2", "space_group": "C2/c", "property": "effective masses", "method": {"name": "r²SCAN without spin–orbit coupling or phonons, as the bare bands' conductivity masses, averaged over each edge's carriers at 300 K", "program": "The DFT code and BoltzTraP2 26.3.1", "known_error": "We have no test on bands as narrow as its holes', whose masses depend strongly on the functional, and whose real carriers often hop as small polarons, while in our tests the electrons' masses of 12 semiconductors were 8% off HSE06's."}, "notes": ["A carrier's mass is the harmonic mean over directions.", "The distance to the next band is the least at one k-point, among the states within 0.1 eV of the edge.", "r²SCAN puts lutetium's filled 4f level too high, so it may form the valence top here or mix into it, where a real crystal's doesn't.", "Coordinates of k are in the reciprocal axes of the conventional cell.", "The remaining notes are on the crystal's structure and ground state.", "The gap in r²SCAN is typically 20 to 30% too narrow, by our tests."], "caution": "The crystal's structure or ground state is in some doubt; see the notes after the results.", "values": {"electron_mass_mₑ": 1.4, "electron_masses_by_direction_mₑ": {"at 5° from [101]": 1.1, "along b": 1.1, "at 10° from [10−1]": 2.5}, "electron_density_of_states_mass_mₑ": 2.2, "effective_density_of_conduction_states_at_300_K_per_cm3": 8.5e+19, "conduction_bottom_at": "near k = (0.61, 0, −0.58)", "distance_to_the_next_conduction_band_eV": 0.37, "hole_mass_mₑ": 7.7, "hole_masses_by_direction_mₑ": {"along b": 5.2, "at 8° from a": 5.7, "at 8° from the normal to the ab plane": 41}, "hole_density_of_states_mass_mₑ": 14, "effective_density_of_valence_states_at_300_K_per_cm3": 1.3e+21, "valence_top_at": "near k = (0.17, 0, 0.38)", "distance_to_the_next_valence_band_eV": 0.0}, "structure": {"cell": {"a": 8.147, "b": 9.764, "c": 6.345, "beta": 106.91}, "sites": [["Na", "4e", 0, 0.1244, 0.25], ["Lu", "4e", 0, 0.677, 0.25], ["C", "8f", 0.2305, 0.4035, 0.239], ["O", "8f", 0.1216, 0.3239, 0.1088], ["O", "8f", 0.1287, 0.1464, 0.6366], ["O", "8f", 0.203, 0.4677, 0.7447]], "relaxed_in": "r²SCAN", "starting_structure": "a guess, made by putting other elements into another crystal's structure, and relaxing or resizing it with learned potentials"}, "ground_state": {"method": "r²SCAN", "program": "dft", "energy_above_hull_meV_per_atom": 0, "magnetic_order": "none"}, "notes_on_the_results": {"notes": ["The remaining notes are on the crystal's structure and ground state.", "Learned potentials relaxed some other structures of this formula and put them higher, and DFT didn't calculate them, so one may still be lower."]}, "run_times": {"this_property": ["r²SCAN single point with band energies, 5 runs (20 atoms, 40 k-points): from 7 s (bands at 78 k-points) to 24 s (bands at 320 k-points) on 16 vCPUs (AMD EPYC), summing to 84 s.", "r²SCAN single point with band energies (20 atoms, 40 k-points, bands at 2 k-points): 9 s on 4 vCPUs (AMD EPYC).", "BoltzTraP2, band interpolation and Boltzmann transport (20 atoms, 6 bands, 580 irreducible k-points): 8 s on 4 vCPUs (Intel Xeon).", "Together these used 24 vCPU-minutes."]}}